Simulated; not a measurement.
{"film": "amorphous In–Zn oxide (In:Zn = 1:1)", "defect": "an added O₂ molecule", "series": "O₂ molecules in amorphous In–Zn oxide (In:Zn = 1:1), from site to site", "method": "Plane-wave PAW DFT in our DFT code, at the one k-point (¼, ¼, ¼) and at the film's own fixed lattice. r²SCAN found the structures, with the middle of a smooth cutoff at 330 eV in the searches and then at 540 eV. HSE06, DD-PBE0 and HISS are single points at those structures, at 510 eV. DD-PBE0 has 1/ε∞ = 0.248 of exact exchange, by the film's calculated ε∞, and HISS is a double range-separated hybrid. An even number of electrons was relaxed without spin, and then tested for a lower magnetic state in r²SCAN, but not in the hybrids. \"HSE06, relaxed\" is no single point, but has each structure converged again in HSE06. At each charge DFT relaxed starting structures about the site. Where a first round of those gave a form of the wanted sort, with an even number of electrons, a learned potential proposed more. The lowest form of that sort was taken, which needn't be the lowest in the cell. Where hops were searched, it then settled, step by step, into any lower minimum that it reaches with its charge kept, either over less than 0.2 eV or, if that minimum is no hop away, by a way no higher than its lowest hop. The film wasn't annealed about it. The two added O stay bonded: as a molecule at 0, a superoxide at −1 and a peroxide at −2. Unlike other even forms, the molecule was relaxed with spin, as a triplet, and has to keep at least 1.4 of its spin of 2 on its own atoms. Two separate added O may lie lower, and so may the charge −4, as two oxide ions. The first starts lay within about 3.5 Å of the chosen O, and were followed wherever they relaxed to. No dispersion correction was added, which would lower a molecule's energy in the film. Its turning and rattling are treated as harmonic vibrations, which is crude in a wide void. A hop moves the defect by over 1.5 Å, or changes which anions are bonded to each other. It keeps its charge all the way, and in r²SCAN has a barrier back of at least 0.15 eV. Ways on which the charge leaves for a band weren't aimed at, and don't count. A hop may only cross the void that it's in, and leaving that can take several times as much, so the lowest doesn't show how mobile it is. It starts beside its cell's widest void, so the barriers to leaving that are probably higher than those between narrower places. Only the triplet's moves to other voids were aimed at, and at most sites only to those in which the molecule has at least 1.6 of its spin. That shuts out narrow voids, and any where it shares its spin with the film's O. A way counts if it keeps 1.4 at every minimum, though it may have less at a saddle. Splitting, or bonding to the film's O as a singlet, may be easier. A hop's barrier is r²SCAN's highest saddle over the start, with no zero-point energy or correction for images. Where it has several, those within 0.1 eV of that one were tested too, and some lower ones, as where its prefactor is large. Its rate adds the waiting time over any of them that lengthens the wait by a quarter or more in some method. An untested one may still be the slowest. A rate is along that one way, and counts no time in any minimum but the start. A hop's end may fall further. A single hop may be undone, so these aren't the activation energies of diffusion. Climbing-image nudged elastic bands (NEBs) ran towards the likeliest neighbouring minima. A saddle was sought at each hump, and any that converged was relaxed down both sides, until saddles, or NEBs with no hump, joined the two ends, or a few rounds had run. The lowest hops found are given, with each sort of end in turn. Rates are from harmonic transition-state theory with quantum modes and no thermal expansion, times Skodje and Truhlar's tunnelling factor for a parabolic barrier. A prefactor is one saddle's rate divided by exp(−barrier/kT), so it includes the zero-point energy, which the barrier leaves out. Every method's rate has r²SCAN's prefactor, in which any other mode within 15 cm⁻¹ of zero counts as 15. The modes are the whole cell's, at the lower cutoff. Structures and charges are r²SCAN's. A way that was still unjoined after a few rounds of NEBs was dropped, unless those put it under every joined hop, in which case more were run. In, Ga and Zn count as bonded to O, F or N within 2.65, 2.35 and 2.5 Å, and to Cl within 0.35 more. Two anions are bonded within 2.1 Å, or 2.3 with Cl. A metal's count of O leaves out an added O₂. Its bond to O is broken or made if it passes that length by 0.15 Å on both sides.", "film's_making": "The film is modelled by 7 cubic, periodic and stoichiometric cells of 162 atoms, with no surface and no hydrogen of their own. A learned potential cooled each from a melt, at 10 K/ps from 1,900 to 700 K, at no pressure. 5 more of this film's cells were dropped for beginning to crystallise. r²SCAN relaxed the cells to zero pressure, though a cube keeps a shear stress of about 1 GPa, and aged them: it put a vacancy (neutral, and +2) or a proton at each O, or a hydride beside each metal atom, relaxed, undid that and relaxed again, and kept any form that was over 0.04 eV lower with no O–O or metal–metal bond. A wider search can still find lower ones. A sputtered or ALD film isn't made so, and its structure may differ.", "known_errors": "At 14 sites of seven such defects in two compositions, r²SCAN's search was repeated with about twice the starts and paths. Two, of F and Cl in an O's place, found lower starts and hadn't ended. Of the others' 14 lowest barriers, eight stayed within 0.05 eV, and six fell, by 3 to 23%, so a lower hop is often missed. Converged again in cells four times as large, in r²SCAN at the lower cutoff, 13 barriers moved by 0.06 eV (root mean square; 4% of their mean), and one of them by about 20%. Another, which moves 26 atoms, didn't converge there. At the same structures, 94 r²SCAN barriers, none of them O₂'s, differed in VASP by 0.05 eV (root mean square; 4% of their mean), and the oxide ion's by 9%. Against the RPA at the same structures, 131 barriers of F, Cl, N₂ and the oxide ion differed by 8% in r²SCAN, 4% in HSE06, 5% in DD-PBE0 and 14% in HISS (root mean squares, over their mean of 1.3 eV). These defects' prefactors weren't tested, and nor was the harmonic approximation.", "lab_check": "We know of no measured barrier or rate that is surely this defect's, so these values are unchecked.", "cell": {"atoms": "In36 Zn36 O90", "side_Å": 12.78, "film's_density_g/cm³": 6.32}, "site": "cell 6, site 138, an O that was chosen beside its cell's widest void", "charges": [{"charge": "0", "start": {"it_is": "a triplet O₂ molecule", "bonds": ["O–O at 1.227 Å"], "its_anions": [{"atom": "O", "its_metals_(and_how_many_O_each_has)": "Zn at 2.39 Å (4 O)", "Bader_charge_e": -0.12, "spin": 0.85}, {"atom": "O", "its_metals_(and_how_many_O_each_has)": "Zn at 2.46 Å (4 O)", "Bader_charge_e": -0.14, "spin": 0.81}]}, "other_charges'_lowest_forms,_with_electrons_at_the_conduction_edge": {"−1": {"away_Å": 0.2, "over_this_start,_with_that_move_but_no_barrier_eV": {"r²SCAN": -0.31, "HSE06": -0.62, "DD-PBE0": -0.93, "HISS": -1.13, "HSE06, relaxed": -0.64}}, "−2": {"away_Å": 0.9, "over_this_start,_with_that_move_but_no_barrier_eV": {"r²SCAN": -0.5, "HSE06": -0.88, "DD-PBE0": -1.49, "HISS": -1.65, "HSE06, relaxed": -1.0}}}, "search": "12 relaxations at neighbouring places, 7 NEBs and 3 saddles, some of which may be the same", "hops": "None with a converged saddle, and its charge and spin kept all the way, was found within about 3.5 eV, which doesn't show that there is none.", "notes": ["In r²SCAN, HSE06, DD-PBE0, HISS and relaxed HSE06, another charge's lowest form lies under this one, so it may sooner change its charge in a film that has free electrons. Doing so in place may take more."]}], "note_on_the_runs": "A run of rough relaxations has up to four, with the time of all and the steps of the longest.", "run_times": ["rough r²SCAN relaxations of a search, in our DFT code, 3 runs (164 atoms): 527 to 1,941 s each on 8 vCPUs (AMD EPYC, Intel Xeon).", "rough r²SCAN bands, with their saddles and descents, in our DFT code, 7 runs (164 atoms): 464 to 9,081 s each on 8 vCPUs (AMD EPYC, Intel Xeon)."]}